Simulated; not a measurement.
{"series": "Pairs of Si on a site of C with a defect on a site of C in diamond, at the charge -1", "what_changes": "the partner", "about": "These values are gathered from the members' own records, and the series may have further members that aren't given here. A pair of members is compared in the methods that have both. The methods disagree on it if two put it in opposite orders, each by more than any stated margin, and it's otherwise too close to tell if one is within that margin. Signs are counted likewise. A percentage is null where the mean size is within the margin. Agreement between methods doesn't show that they're right.", "quantities": [{"quantity": "the relaxation volume with the Fermi level tied to the valence band's edge, in Å³", "methods_and_checks": ["Plane-wave PAW DFT, from supercells' stresses, with each method on its own lattice. Against measurements, and as a share of their mean size, HSE06 missed the volumes of 12 dopants in Si, Ge, GaAs and diamond by 20% on average, the pressure shifts of 16 levels in Si, Ge, GaAs and InP by 19%, and the traceless dipoles of 6 defects in Si and diamond by 26%, with every clear sign right. Most of those levels' shifts are largely the band's own. No other host was checked, and so no oxide or nitride."], "members": [{"member": "Al on a site of C", "note": "In the search this pair lay above its separated parts at every Fermi level, so it isn't bound, and would last only while they can't move.", "HSE06": 19.3, "DD-r²SCAN": 19.4, "r²SCAN": 19.7}, {"member": "B on a site of C", "note": "In the search this pair lay above its separated parts at every Fermi level, so it isn't bound, and would last only while they can't move.", "HSE06": 10.6, "DD-r²SCAN": 10.7, "r²SCAN": 10.8}, {"member": "Be on a site of C", "HSE06": 11.2, "DD-r²SCAN": 11.4, "r²SCAN": 11.5}, {"member": "Mg on a site of C", "HSE06": 16.5, "DD-r²SCAN": 16.6, "r²SCAN": 17.0}, {"member": "N on a site of C", "HSE06": 10.3, "DD-r²SCAN": 10.5, "r²SCAN": 10.7}, {"member": "a vacancy of C", "HSE06": 3.0, "DD-r²SCAN": 3.0, "r²SCAN": 3.1}], "agreement": {"margin": 0.7, "all methods": {"on_each_member's_sign": {"agree": 6, "disagree": 0}, "on_each_pair's_order": {"agree": 13, "disagree": 0, "too_close_to_tell": 2}}, "DD-r²SCAN against HSE06": {"on_each_member's_sign": {"agree": 6, "disagree": 0}, "on_each_pair's_order": {"agree": 13, "disagree": 0, "too_close_to_tell": 2}, "mean_difference": 0.117, "mean_absolute_difference_as_percent_of_the_mean_size": 1.0, "mean_absolute_difference_in_changes_between_members_as_percent_of_their_mean_size": 1.3}, "r²SCAN against HSE06": {"on_each_member's_sign": {"agree": 6, "disagree": 0}, "on_each_pair's_order": {"agree": 13, "disagree": 0, "too_close_to_tell": 2}, "mean_difference": 0.317, "mean_absolute_difference_as_percent_of_the_mean_size": 2.7, "mean_absolute_difference_in_changes_between_members_as_percent_of_their_mean_size": 2.7}}}]}